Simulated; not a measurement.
{"material": "amorphous Si₆₁Ta₃₂Al₇ oxynitride with 32% N", "family": "silicate, aluminate and oxynitride glasses", "design": {"Al": 7, "Mg": 0, "Sr": 0, "La": 0, "Y": 0, "Sc": 0, "Ta": 32, "Ti": 0, "nitrogen": 32}, "nominal_atomic_percent": {"Si": 21.54, "Ta": 11.3, "Al": 2.47, "O": 43.99, "N": 20.7}, "method": "One small cell of this glass, which a learned potential quenched from the melt. r²SCAN in the DFT code relaxed the atoms without spin, in a cell whose volume the potential had set, and HSE06 was run on the result. A gap lies between a cell's highest filled and lowest empty levels at Γ, so tail and defect states count. The formation energy is from the elements' crystals and O₂ and N₂ molecules, with no correction. The quench is many orders of magnitude faster than any real melt's, and the glass has no hydrogen or pores, so a deposited film may be denser or lighter. This composition may crystallise, unmix or lose nitrogen when it is really melted.", "check_against_measurements": "None of these values has been checked against measurements.", "atoms_in_the_cell": {"Al": 2, "N": 17, "O": 36, "Si": 18, "Ta": 9}, "shows_crystalline_order": false, "formation_energy_ev_per_atom": -2.216, "r2scan_gap_ev": 1.886, "hse06_gap_ev": 2.807, "relaxation": {"converged": true, "steps": 9, "energy_change_ev": -0.33, "largest_force_left_ev_per_angstrom": 0.045}, "structure_from_the_learned_potential": {"cubic_cell_side_angstrom": 10.474, "positions_angstrom": {"Al": [[0.413, 1.359, 4.144], [9.116, 8.159, 8.117]], "N": [[4.872, 10.197, 7.464], [8.576, 2.531, 1.096], [1.785, 6.023, 9.697], [0.339, 2.943, 5.069], [0.977, 3.592, 8.985], [6.697, 9.772, 5.461], [2.031, 9.76, 8.243], [4.887, 9.305, 9.794], [7.085, 5.601, 3.066], [8.573, 2.696, 8.423], [0.313, 4.897, 6.797], [10.394, 0.882, 2.451], [3.351, 7.691, 8.029], [3.32, 7.506, 0.463], [0.239, 0.838, 10.039], [1.495, 2.608, 1.169], [6.41, 4.798, 0.708]], "O": [[8.153, 4.925, 5.419], [3.931, 3.644, 0.076], [0.484, 6.275, 4.333], [0.456, 7.452, 8.027], [3.017, 5.916, 4.732], [2.321, 1.002, 4.077], [10.178, 0.076, 5.106], [8.734, 6.524, 1.326], [7.987, 0.864, 3.485], [6.961, 8.585, 7.944], [1.785, 5.428, 1.647], [5.884, 7.455, 1.288], [2.892, 2.651, 6.274], [5.95, 3.246, 8.899], [6.473, 6.979, 5.587], [6.892, 0.682, 9.062], [8.904, 8.559, 3.233], [2.247, 8.178, 3.442], [0.611, 1.392, 7.434], [9.806, 9.753, 7.959], [8.349, 10.144, 1.197], [4.44, 5.584, 2.595], [5.411, 4.776, 4.984], [9.494, 4.332, 3.043], [4.656, 1.086, 4.981], [2.106, 10.364, 1.382], [8.845, 8.33, 9.884], [1.778, 8.052, 5.871], [8.673, 8.299, 6.121], [4.654, 5.637, 9.219], [0.624, 7.907, 1.148], [6.496, 1.759, 6.761], [9.599, 4.655, 10.374], [8.799, 6.332, 8.262], [3.556, 3.371, 3.856], [4.49, 9.463, 2.129]], "Si": [[4.698, 8.454, 0.8], [5.329, 4.303, 9.956], [5.668, 0.497, 6.14], [4.098, 4.912, 4.042], [1.859, 7.039, 4.616], [8.735, 1.049, 2.006], [3.396, 2.096, 4.835], [1.786, 8.194, 7.478], [6.82, 5.587, 4.737], [7.001, 2.15, 8.277], [0.533, 0.146, 8.494], [0.934, 1.045, 1.105], [3.405, 6.671, 9.364], [3.71, 9.368, 8.426], [7.042, 8.314, 6.281], [6.086, 9.828, 8.684], [1.786, 6.826, 0.809], [5.899, 5.926, 1.917]], "Ta": [[2.868, 9.848, 2.944], [9.972, 4.705, 4.881], [10.429, 5.529, 8.603], [8.571, 9.803, 4.561], [9.717, 2.661, 9.859], [1.139, 3.081, 6.928], [2.089, 4.039, 0.233], [9.198, 8.323, 1.191], [8.343, 4.621, 1.556]]}}, "structure_relaxed_by_dft": {"cubic_cell_side_angstrom": 10.474, "positions_angstrom": {"Al": [[0.378, 1.384, 4.121], [9.148, 8.137, 8.074]], "N": [[4.865, 10.213, 7.503], [8.533, 2.525, 1.122], [1.809, 6.009, 9.628], [0.316, 2.953, 5.08], [0.945, 3.568, 8.984], [6.691, 9.764, 5.499], [2.012, 9.748, 8.283], [4.896, 9.294, 9.822], [7.077, 5.557, 3.083], [8.58, 2.644, 8.413], [0.353, 4.927, 6.764], [10.379, 0.847, 2.43], [3.371, 7.71, 8.013], [3.336, 7.475, 0.43], [0.209, 0.863, 10.022], [1.56, 2.567, 1.161], [6.391, 4.793, 0.714]], "O": [[8.166, 4.913, 5.431], [3.917, 3.674, 0.023], [0.477, 6.325, 4.336], [0.465, 7.45, 7.982], [3.024, 5.961, 4.738], [2.329, 1.021, 4.071], [10.205, 0.076, 5.083], [8.68, 6.567, 1.327], [8.006, 0.828, 3.504], [6.951, 8.568, 7.973], [1.748, 5.431, 1.604], [5.866, 7.446, 1.351], [2.908, 2.651, 6.31], [5.957, 3.24, 8.911], [6.473, 6.977, 5.594], [6.903, 0.675, 9.068], [8.921, 8.599, 3.253], [2.233, 8.231, 3.442], [0.652, 1.368, 7.401], [9.794, 9.764, 7.917], [8.3, 10.115, 1.194], [4.432, 5.563, 2.612], [5.408, 4.785, 5.006], [9.49, 4.386, 3.049], [4.631, 1.064, 4.993], [2.118, 10.352, 1.357], [8.96, 8.346, 9.854], [1.807, 8.101, 5.871], [8.668, 8.271, 6.153], [4.697, 5.659, 9.182], [0.646, 7.908, 1.109], [6.459, 1.774, 6.756], [9.601, 4.647, 10.418], [8.836, 6.31, 8.267], [3.542, 3.393, 3.905], [4.456, 9.444, 2.157]], "Si": [[4.691, 8.414, 0.81], [5.335, 4.322, 9.941], [5.66, 0.48, 6.154], [4.099, 4.933, 4.066], [1.859, 7.08, 4.623], [8.696, 1.005, 1.995], [3.4, 2.112, 4.867], [1.803, 8.204, 7.492], [6.828, 5.585, 4.758], [6.987, 2.139, 8.274], [0.509, 0.15, 8.487], [0.913, 1.046, 1.085], [3.418, 6.651, 9.325], [3.705, 9.379, 8.458], [7.04, 8.306, 6.309], [6.09, 9.821, 8.701], [1.781, 6.812, 0.741], [5.893, 5.89, 1.935]], "Ta": [[2.859, 9.896, 2.939], [9.975, 4.732, 4.879], [0.006, 5.536, 8.561], [8.597, 9.797, 4.577], [9.653, 2.667, 9.887], [1.14, 3.072, 6.944], [2.076, 4.025, 0.224], [9.22, 8.321, 1.159], [8.341, 4.618, 1.552]]}}, "run_times": ["a learned potential's quench at 7 K/ps in LAMMPS, 4 melts to a run, 4 runs (399 to 402 atoms): 3,686 to 4,222 s each on 4 vCPUs (AMD EPYC).", "a learned potential's quench of 6 small cells in LAMMPS (82 atoms): 227 s on 4 vCPUs (AMD EPYC).", "r²SCAN relaxation, 6 runs (79 to 82 atoms): 29 to 209 s each on 16 vCPUs (AMD EPYC, Intel Xeon).", "r²SCAN single point, 6 runs (79 to 82 atoms): 7 to 35 s each on 16 vCPUs (AMD EPYC, Intel Xeon).", "HSE06 single point, 6 runs (79 to 82 atoms): 13 to 43 s each on 16 vCPUs (AMD EPYC, Intel Xeon)."]}